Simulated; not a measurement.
{"material": "Fm-3m TaC(100) on Pnnm FeP₂(010)", "family": "metals on semiconductors and insulators", "design": {"substrate": "FeP2", "film": "TaC", "fit": 1}, "method": "One abrupt interface between two stoichiometric slabs in vacuum, at 0 K, with the film strained to the substrate. Each crystal was relaxed beforehand in r²SCAN+rVV10 in VASP. The learned potential PET-MAD ranked its faces and endings, and with D3 chose the arrangement, and but for a ferromagnet set the film's thinning and inner displacements and each slab's far face, which DFT holds as they are. r²SCAN+rVV10 in our DFT code (PAW, 480 eV, dipole correction) relaxed up to 6 Å on each side of the interface, and the same atoms of each slab alone, for up to three pairs of endings. The values are those of the pair with the highest work of separation less what its two cuts cost in the potential. Band edges are those of the unstrained bulk crystals in HSE06, plus any spin–orbit shift from r²SCAN in VASP, lined up by the atoms' potentials in each slab's middle, and followed to the interface along any field there.", "check_against_measurements": {"summary": "The barriers were compared with published measurements on 249 pairs, whatever face was measured and with a pair's two barriers related by its measured gap, and were 0.45 eV off for electrons and 0.53 for holes (root mean square), with the largest misses on wide gaps. Their differences between two substrates under one metal beat predicting none, though for electrons only narrowly without the gaps of over 5 eV, but those between two metals on one substrate didn't: they were 0.44 eV off against 0.38, though 70% of those measured at 0.2 eV or more had the right sign. The works were compared with those of 62 pairs, mostly from liquid drops on ceramics or glass and then raised by 28% (the median by which the solid metals' calculated surface energies exceed their liquids' measured surface tensions), and were 0.76 J/m² too high on average, most of all on nitrides, SiC and diamond, and their differences were worse than predicting none (1.04 against 0.54 J/m²). The dipole is unchecked. Where two metals' barriers were calculated to differ by 0.65 eV or more, the measured difference was typically a third of that, so a ranking of metals is the calculation's, and may not hold in real contacts. The 25 electron barriers that were calculated at 0.6 eV or less, with 1.5 eV or more for holes, were 0.5 eV too low on average. About a fifth of the library was added after this comparison: most of its magnets, ordered alloys and semimetals, every crystal of over 24 atoms, and those with Pr, Nd or a noble gas. Eleven electron barriers with those metals, seven of them Cr's, were then 0.77 eV off, or 0.43 without Cr on BN, which was 2.2 eV too low. Three more were stopped unfinished.", "properties": {"electron barrier": {"bar": "missed, with an error in a change of substrate of 0.63 eV, against a bar of 0.40 and 1.31 for predicting no change", "least_change_taken_as_resolved": "0.65 eV"}, "hole barrier": {"bar": "missed, with an error in a change of substrate of 0.80 eV, against a bar of 0.40 and 1.71 for predicting no change", "least_change_taken_as_resolved": "0.8 eV"}}, "failed": {"a barrier's change between two metals on one substrate": "an error of 0.44 eV, against a bar of 0.40 and 0.38 for predicting no change", "work of separation": "an error in a change of 1.04 J/m², against a bar of 0.45 and 0.54 for predicting no change"}}, "warnings": ["Nothing tests whether the two crystals would react, or whether this interface could be grown. Other faces, endings or oxygen contents can give very different values."], "caution": "Some of these results are doubtful; see the notes after them.", "substrate": {"formula": "FeP2", "space_group": "Pnnm", "lattice_lengths_A": [4.918, 5.621, 2.711], "face": "(010)", "cells_in_the_ending": 1, "outer_planes_before_relaxing": "P, Fe at 0.7 Å, P at 1.5 Å, P at 2.8 Å", "hse06_gap_eV": 1.61, "spin_orbit_coupling_included": false, "bare_ionisation_energy_eV": 6.49, "bare_electron_affinity_eV": 4.88}, "film": {"formula": "TaC", "space_group": "Fm-3m", "lattice_lengths_A": [4.455, 4.455, 4.455], "face": "(100)", "cells_in_the_ending": 1, "outer_planes_before_relaxing": "TaC, TaC at 2.2 Å", "bare_work_function_eV": 3.73}, "fit": "9 cells of TaC(100) on 7 of FeP₂(010), with [011] along [10-3], in 93.3 Å² and 276 atoms; the film is strained by +4.9% and −0.4% in the plane and −0.4% along its normal", "values": {"electron_barrier_eV": 0.31, "hole_barrier_eV": 1.3, "work_of_separation_J_per_m2": 1.48, "shortest_distance_across_A": 1.82, "interface_dipole_eV": -1.46}, "standard_errors": {"electron_barrier_eV": 0.2, "hole_barrier_eV": 0.2}, "definitions": {"electron_barrier_eV": "The substrate's conduction edge less the Fermi level.", "hole_barrier_eV": "The Fermi level less the substrate's valence edge.", "work_of_separation_J_per_m2": "The energy to part the interface into two relaxed slabs, with the film still strained.", "shortest_distance_across_A": "The shortest distance between an atom of the substrate and one of the film.", "interface_dipole_eV": "How far joining raises the film's levels against the substrate's, from where a common vacuum level puts them.", "standard_errors": "Rough allowances for tied endings, a field in a slab or charge in r²SCAN's bands. They aren't statistical, and leave out the method's own error."}, "search": ["the learned potential PET-MAD, with D3's dispersion, relaxed 32 placings, and has a work of separation of 1.73 J/m² for this one", "FeP₂ ends, before relaxing and in one cell of its face, in P, Fe at 0.7 Å, P at 1.5 Å, P at 2.8 Å", "TaC ends, before relaxing and in one cell of its face, in TaC, TaC at 2.2 Å"], "other_endings": [], "bonding": "shortest distance across 1.82 Å (C–P, the film's atom first); contacts within 1.17 times their covalent radii and 0.7 Å of both atoms' shortest: C–P 2.1 per nm² at 1.82–1.83 Å, Ta–P 6.4 per nm² at 2.52–2.93 Å, Ta–Fe 5.4 per nm² at 3.08–3.45 Å", "structure": {"cell_A": [[-8.132, 4.918, 0.0], [-2.711, -9.836, 0.0], [0.0, 0.0, 48.0]], "symbols": "P Fe P P Fe P P Fe P P Fe P P Fe P P Fe P P Fe P P Fe P P Fe P P Fe P P Fe P P Fe P P Fe P P Fe P P Fe P P Fe P P Fe P P Fe P P Fe P P Fe P P Fe P P Fe P P Fe P P Fe P P Fe P P Fe P P Fe P P Fe P P Fe P P Fe P P Fe P P Fe P P Fe P P Fe P P Fe P P Fe P P Fe P P Fe P P Fe P P Fe P P Fe P P Fe P P Fe P P Fe P P Fe P P Fe P P Fe P P Fe P P Fe P P Fe P P Fe P P Fe P P Fe P P Fe P P Fe P P Fe P Ta C Ta C Ta C Ta C Ta C Ta C Ta C Ta C Ta C Ta C Ta C Ta C Ta C Ta C Ta C Ta C Ta C Ta C Ta C Ta C Ta C Ta C Ta C Ta C Ta C Ta C Ta C Ta C Ta C Ta C Ta C Ta C Ta C Ta C Ta C Ta C Ta C Ta C Ta C Ta C Ta C Ta C Ta C Ta C Ta C Ta C Ta C Ta C Ta C Ta C Ta C Ta C Ta C Ta C", "substrate_atoms": 168, "positions_from_the_learned_potential_A": [[-8.13, -0.81, 6.88], [-6.78, -2.38, 7.71], [-8.13, -4.02, 8.32], [-6.78, -1.61, 9.7], [-8.13, -4.91, 10.41], [-6.78, -3.31, 11.14], [-8.13, -0.84, 12.47], [-6.78, -2.46, 13.2], [-8.13, -4.08, 13.94], [-6.78, -1.62, 15.28], [-8.13, -4.92, 16.01], [-6.78, -3.3, 16.75], [-8.13, -0.84, 18.09], [-6.78, -2.46, 18.82], [-8.13, -4.08, 19.56], [-6.78, -1.62, 20.9], [-8.13, -4.92, 21.63], [-6.78, -3.3, 22.37], [-8.12, -0.86, 23.69], [-6.78, -2.48, 24.47], [-8.14, -4.07, 25.22], [-6.76, -1.61, 26.55], [-8.14, -4.83, 27.39], [-6.62, -3.3, 28.03], [-8.13, 4.11, 6.88], [-6.78, 2.54, 7.71], [-8.13, 0.9, 8.32], [-6.78, 3.31, 9.7], [-8.13, 0.01, 10.41], [-6.78, 1.61, 11.14], [-8.13, 4.08, 12.47], [-6.78, 2.46, 13.2], [-8.13, 0.84, 13.94], [-6.78, 3.3, 15.28], [-8.13, -0.0, 16.01], [-6.78, 1.62, 16.75], [-8.13, 4.08, 18.09], [-6.78, 2.46, 18.82], [-8.13, 0.84, 19.56], [-6.78, 3.3, 20.9], [-8.13, -0.0, 21.63], [-6.78, 1.62, 22.37], [-8.12, 4.05, 23.68], [-6.77, 2.45, 24.48], [-8.12, 0.83, 25.14], [-6.77, 3.32, 26.61], [-8.14, 0.01, 27.18], [-6.8, 1.53, 28.0], [-5.42, -0.81, 6.88], [-4.07, -2.38, 7.71], [-5.42, -4.02, 8.32], [-4.07, -1.61, 9.7], [-5.42, -4.91, 10.41], [-4.07, -3.31, 11.14], [-5.42, -0.84, 12.47], [-4.07, -2.46, 13.2], [-5.42, -4.08, 13.94], [-4.07, -1.62, 15.28], [-5.42, -4.92, 16.01], [-4.07, -3.3, 16.75], [-5.42, -0.84, 18.09], [-4.07, -2.46, 18.82], [-5.42, -4.08, 19.56], [-4.07, -1.62, 20.9], [-5.42, -4.92, 21.63], [-4.07, -3.3, 22.37], [-5.43, -0.85, 23.69], [-4.06, -2.45, 24.4], [-5.42, -4.08, 25.14], [-4.03, -1.52, 26.39], [-5.39, -4.85, 27.16], [-4.01, -3.21, 27.76], [-8.13, -5.73, 6.88], [-6.78, -7.3, 7.71], [-5.42, 0.9, 8.32], [-6.78, -6.53, 9.7], [-5.42, 0.01, 10.41], [-4.07, 1.61, 11.14], [-8.13, -5.76, 12.47], [-4.07, 2.46, 13.2], [-5.42, 0.84, 13.94], [-6.78, -6.54, 15.28], [-5.42, -0.0, 16.01], [-4.07, 1.62, 16.75], [-8.13, -5.76, 18.09], [-4.07, 2.46, 18.82], [-5.42, 0.84, 19.56], [-6.78, -6.54, 20.9], [-5.42, -0.0, 21.63], [-4.07, 1.62, 22.37], [-8.14, -5.75, 23.74], [-6.79, -7.36, 24.44], [-5.43, 0.83, 25.16], [-6.79, -6.43, 26.5], [-5.42, 0.02, 27.16], [-4.09, 1.65, 27.78], [-2.71, -0.81, 6.88], [-1.36, -2.38, 7.71], [-2.71, -4.02, 8.32], [-1.36, -1.61, 9.7], [-2.71, -4.91, 10.41], [-1.35, -3.31, 11.14], [-2.71, -0.84, 12.47], [-1.36, -2.46, 13.2], [-2.71, -4.08, 13.94], [-1.36, -1.62, 15.28], [-2.71, -4.92, 16.01], [-1.36, -3.3, 16.75], [-2.71, -0.84, 18.09], [-1.36, -2.46, 18.82], [-2.71, -4.08, 19.56], [-1.36, -1.62, 20.9], [-2.71, -4.92, 21.63], [-1.36, -3.3, 22.37], [-2.7, -0.84, 23.68], [-1.35, -2.46, 24.42], [-2.72, -4.08, 25.08], [-1.36, -1.53, 26.44], [-2.72, -4.87, 27.1], [-1.38, -3.3, 27.67], [-5.42, -5.73, 6.88], [-4.07, -7.3, 7.71], [-2.71, 0.9, 8.32], [-4.07, -6.53, 9.7], [-2.71, 0.01, 10.41], [-4.07, -8.23, 11.14], [-5.42, -5.76, 12.47], [-4.07, -7.38, 13.2], [-2.71, 0.84, 13.94], [-4.07, -6.54, 15.28], [-2.71, -0.0, 16.01], [-4.07, -8.22, 16.75], [-5.42, -5.76, 18.09], [-4.07, -7.38, 18.82], [-2.71, 0.84, 19.56], [-4.07, -6.54, 20.9], [-2.71, -0.0, 21.63], [-4.07, -8.22, 22.37], [-5.43, -5.77, 23.68], [-4.07, -7.37, 24.41], [-2.71, 0.86, 25.12], [-4.1, -6.46, 26.42], [-2.68, 0.1, 27.16], [-3.96, -8.15, 27.83], [-2.71, -5.73, 6.88], [-9.49, -2.38, 7.71], [-2.71, -8.94, 8.32], [-9.49, -1.61, 9.7], [-2.71, -9.83, 10.41], [-9.49, -3.31, 11.14], [-2.71, -5.76, 12.47], [-9.49, -2.46, 13.2], [-2.71, -9.0, 13.94], [-9.49, -1.62, 15.28], [0.0, 0.0, 16.01], [-9.49, -3.3, 16.75], [-2.71, -5.76, 18.09], [-9.49, -2.46, 18.82], [-2.71, -9.0, 19.56], [-9.49, -1.62, 20.9], [0.0, 0.0, 21.63], [-9.49, -3.3, 22.37], [-2.71, -5.78, 23.66], [-9.49, -2.46, 24.42], [-2.7, -9.01, 25.1], [-9.5, -1.55, 26.42], [-2.72, -9.81, 27.1], [-9.64, -3.23, 27.76], [-4.45, -0.11, 40.91], [-6.71, -0.65, 41.12], [-4.9, 2.08, 38.8], [-4.45, -0.11, 38.87], [-4.45, -0.11, 36.63], [-2.19, 0.44, 36.63], [-4.85, 2.1, 34.43], [-4.48, -0.11, 34.44], [-4.48, -0.09, 32.27], [-4.91, 2.09, 32.24], [-4.79, 2.16, 30.12], [-4.46, -0.12, 29.96], [-6.25, -2.84, 40.91], [-8.51, -3.39, 41.12], [-6.71, -0.65, 38.8], [-6.26, -2.84, 38.87], [-6.26, -2.84, 36.63], [-4.0, -2.29, 36.63], [-6.73, -0.65, 34.39], [-6.25, -2.84, 34.39], [-6.31, -2.83, 32.15], [-6.71, -0.65, 32.15], [-6.69, -0.63, 30.05], [-6.3, -2.8, 29.76], [-8.06, -5.57, 40.91], [-7.61, 3.72, 41.12], [-8.51, -3.39, 38.8], [-8.06, -5.57, 38.87], [-8.06, -5.57, 36.63], [-5.81, -5.02, 36.63], [-8.53, -3.39, 34.42], [-8.07, -5.57, 34.42], [-8.01, -5.54, 32.22], [-8.51, -3.38, 32.19], [-8.62, -3.42, 30.01], [-8.07, -5.58, 29.87], [-1.74, -1.75, 40.91], [-4.0, -2.29, 41.12], [-2.19, 0.44, 38.8], [-1.74, -1.75, 38.87], [-1.74, -1.75, 36.63], [-7.61, 3.72, 36.63], [-2.24, 0.43, 34.43], [-1.72, -1.75, 34.44], [-1.8, -1.77, 32.27], [-2.19, 0.45, 32.23], [-2.19, 0.46, 30.11], [-1.75, -1.71, 30.02], [-3.54, -4.48, 40.91], [-5.8, -5.03, 41.12], [-4.0, -2.29, 38.8], [-3.55, -4.48, 38.87], [-3.55, -4.48, 36.63], [-1.29, -3.93, 36.63], [-3.94, -2.28, 34.42], [-3.57, -4.48, 34.44], [-3.48, -4.49, 32.27], [-4.03, -2.31, 32.21], [-3.9, -2.2, 30.1], [-3.54, -4.53, 29.99], [-5.35, -7.21, 40.91], [-4.9, 2.08, 41.12], [-5.8, -5.03, 38.8], [-5.35, -7.21, 38.87], [-5.35, -7.21, 36.63], [-3.09, -6.66, 36.63], [-5.84, -5.03, 34.42], [-5.32, -7.21, 34.46], [-5.39, -7.2, 32.3], [-5.78, -4.99, 32.19], [-5.71, -5.07, 30.09], [-5.35, -7.16, 30.06], [-7.16, 1.53, 40.91], [-1.28, -3.93, 41.12], [-7.61, 3.72, 38.8], [-7.16, 1.53, 38.87], [-7.16, 1.53, 36.63], [-4.9, 2.08, 36.63], [-7.61, 3.72, 34.42], [-7.16, 1.54, 34.39], [-7.14, 1.52, 32.16], [-7.61, 3.7, 32.21], [-7.7, 3.77, 30.16], [-7.1, 1.62, 29.79], [-8.96, -1.2, 40.91], [-3.09, -6.67, 41.12], [-1.29, -3.93, 38.8], [-8.97, -1.2, 38.87], [-8.97, -1.2, 36.63], [-6.71, -0.65, 36.63], [-1.32, -3.94, 34.42], [-8.96, -1.2, 34.43], [-8.95, -1.2, 32.24], [-1.26, -3.92, 32.19], [-1.4, -4.03, 30.02], [-8.95, -1.2, 29.95], [-2.64, -8.85, 40.91], [-2.19, 0.44, 41.12], [-3.09, -6.66, 38.8], [-2.64, -8.85, 38.87], [-2.64, -8.85, 36.63], [-8.52, -3.38, 36.63], [-3.05, -6.65, 34.43], [-2.67, -8.85, 34.47], [-2.56, -8.83, 32.32], [-3.09, -6.68, 32.18], [-3.12, -6.74, 30.02], [-2.67, -8.92, 30.11]], "relaxed_positions_A": [[-8.13, -0.81, 6.88], [-6.78, -2.38, 7.71], [-8.13, -4.02, 8.32], [-6.78, -1.61, 9.7], [-8.13, -4.91, 10.41], [-6.78, -3.31, 11.14], [-8.13, -0.84, 12.47], [-6.78, -2.46, 13.2], [-8.13, -4.08, 13.94], [-6.78, -1.62, 15.28], [-8.13, -4.92, 16.01], [-6.78, -3.3, 16.75], [-8.13, -0.84, 18.09], [-6.78, -2.46, 18.82], [-8.13, -4.08, 19.56], [-6.78, -1.62, 20.9], [-8.13, -4.92, 21.63], [-6.78, -3.3, 22.37], [-8.12, -0.86, 23.7], [-6.78, -2.49, 24.47], [-8.13, -4.07, 25.22], [-6.77, -1.64, 26.58], [-8.11, -4.84, 27.29], [-6.61, -3.32, 28.1], [-8.13, 4.11, 6.88], [-6.78, 2.54, 7.71], [-8.13, 0.9, 8.32], [-6.78, 3.31, 9.7], [-8.13, 0.01, 10.41], [-6.78, 1.61, 11.14], [-8.13, 4.08, 12.47], [-6.78, 2.46, 13.2], [-8.13, 0.84, 13.94], [-6.78, 3.3, 15.28], [-8.13, 0.0, 16.01], [-6.78, 1.62, 16.75], [-8.13, 4.08, 18.09], [-6.78, 2.46, 18.82], [-8.13, 0.84, 19.56], [-6.78, 3.3, 20.9], [-8.13, 0.0, 21.63], [-6.78, 1.62, 22.37], [-8.12, 4.05, 23.69], [-6.77, 2.44, 24.49], [-8.12, 0.83, 25.16], [-6.75, 3.31, 26.63], [-8.15, 0.0, 27.17], [-6.81, 1.51, 28.06], [-5.42, -0.81, 6.88], [-4.07, -2.38, 7.71], [-5.42, -4.02, 8.32], [-4.07, -1.61, 9.7], [-5.42, -4.91, 10.41], [-4.07, -3.31, 11.14], [-5.42, -0.84, 12.47], [-4.07, -2.46, 13.2], [-5.42, -4.08, 13.94], [-4.07, -1.62, 15.28], [-5.42, -4.92, 16.01], [-4.07, -3.3, 16.75], [-5.42, -0.84, 18.09], [-4.07, -2.46, 18.82], [-5.42, -4.08, 19.56], [-4.07, -1.62, 20.9], [-5.42, -4.92, 21.63], [-4.07, -3.3, 22.37], [-5.43, -0.85, 23.7], [-4.06, -2.45, 24.41], [-5.41, -4.08, 25.17], [-4.05, -1.56, 26.44], [-5.39, -4.87, 27.2], [-4.02, -3.22, 27.85], [-8.13, -5.73, 6.88], [-6.78, -7.3, 7.71], [-5.42, 0.9, 8.32], [-6.78, -6.53, 9.7], [-5.42, 0.01, 10.41], [-4.07, 1.61, 11.14], [-8.13, -5.76, 12.47], [-4.07, 2.46, 13.2], [-5.42, 0.84, 13.94], [-6.78, -6.54, 15.28], [-5.42, 0.0, 16.01], [-4.07, 1.62, 16.75], [-8.13, -5.76, 18.09], [-4.07, 2.46, 18.82], [-5.42, 0.84, 19.56], [-6.78, -6.54, 20.9], [-5.42, 0.0, 21.63], [-4.07, 1.62, 22.37], [-8.14, -5.76, 23.73], [-6.78, -7.36, 24.44], [-5.43, 0.83, 25.17], [-6.79, -6.48, 26.52], [-5.44, -0.01, 27.17], [-4.17, 1.64, 27.86], [-2.71, -0.81, 6.88], [-1.36, -2.38, 7.71], [-2.71, -4.02, 8.32], [-1.36, -1.61, 9.7], [-2.71, -4.91, 10.41], [-1.35, -3.31, 11.14], [-2.71, -0.84, 12.47], [-1.36, -2.46, 13.2], [-2.71, -4.08, 13.94], [-1.36, -1.62, 15.28], [-2.71, -4.92, 16.01], [-1.36, -3.3, 16.75], [-2.71, -0.84, 18.09], [-1.36, -2.46, 18.82], [-2.71, -4.08, 19.56], [-1.36, -1.62, 20.9], [-2.71, -4.92, 21.63], [-1.36, -3.3, 22.37], [-2.7, -0.84, 23.7], [-1.36, -2.46, 24.44], [-2.72, -4.08, 25.12], [-1.38, -1.57, 26.51], [-2.73, -4.88, 27.12], [-1.37, -3.36, 27.81], [-5.42, -5.73, 6.88], [-4.07, -7.3, 7.71], [-2.71, 0.9, 8.32], [-4.07, -6.53, 9.7], [-2.71, 0.01, 10.41], [-4.07, -8.23, 11.14], [-5.42, -5.76, 12.47], [-4.07, -7.38, 13.2], [-2.71, 0.84, 13.94], [-4.07, -6.54, 15.28], [-2.71, 0.0, 16.01], [-4.07, -8.22, 16.75], [-5.42, -5.76, 18.09], [-4.07, -7.38, 18.82], [-2.71, 0.84, 19.56], [-4.07, -6.54, 20.9], [-2.71, 0.0, 21.63], [-4.07, -8.22, 22.37], [-5.42, -5.76, 23.69], [-4.07, -7.38, 24.43], [-2.71, 0.86, 25.17], [-4.1, -6.51, 26.5], [-2.71, 0.1, 27.19], [-3.97, -8.2, 27.92], [-2.71, -5.73, 6.88], [-9.49, -2.38, 7.71], [-2.71, -8.94, 8.32], [-9.49, -1.61, 9.7], [-2.71, -9.83, 10.41], [-9.49, -3.31, 11.14], [-2.71, -5.76, 12.47], [-9.49, -2.46, 13.2], [-2.71, -9.0, 13.94], [-9.49, -1.62, 15.28], [0.0, 0.0, 16.01], [-9.49, -3.3, 16.75], [-2.71, -5.76, 18.09], [-9.49, -2.46, 18.82], [-2.71, -9.0, 19.56], [-9.49, -1.62, 20.9], [0.0, 0.0, 21.63], [-9.49, -3.3, 22.37], [-2.71, -5.78, 23.68], [-9.49, -2.47, 24.43], [-2.71, -9.01, 25.14], [-9.5, -1.59, 26.47], [-2.72, -9.83, 27.15], [-9.56, -3.28, 27.86], [-4.44, -0.08, 41.07], [-6.7, -0.63, 41.28], [-4.89, 2.11, 38.96], [-4.44, -0.08, 39.03], [-4.44, -0.08, 36.8], [-2.18, 0.47, 36.8], [-4.89, 2.1, 34.58], [-4.44, -0.08, 34.6], [-4.5, -0.09, 32.39], [-4.91, 2.11, 32.41], [-4.74, 2.16, 30.27], [-4.45, -0.1, 30.1], [-6.24, -2.81, 41.07], [-8.5, -3.36, 41.28], [-6.7, -0.62, 38.96], [-6.25, -2.81, 39.03], [-6.25, -2.81, 36.8], [-3.99, -2.26, 36.8], [-6.71, -0.62, 34.54], [-6.24, -2.81, 34.57], [-6.31, -2.84, 32.38], [-6.69, -0.63, 32.32], [-6.69, -0.58, 30.23], [-6.32, -2.8, 29.83], [-8.05, -5.54, 41.07], [-7.6, 3.75, 41.28], [-8.5, -3.36, 38.96], [-8.05, -5.54, 39.03], [-8.05, -5.54, 36.8], [-5.79, -5.0, 36.8], [-8.51, -3.35, 34.58], [-8.06, -5.54, 34.6], [-8.01, -5.53, 32.4], [-8.49, -3.34, 32.37], [-8.67, -3.36, 30.21], [-8.07, -5.55, 30.06], [-1.72, -1.72, 41.07], [-3.98, -2.27, 41.28], [-2.18, 0.47, 38.96], [-1.73, -1.72, 39.03], [-1.73, -1.72, 36.8], [-7.6, 3.75, 36.8], [-2.2, 0.47, 34.58], [-1.72, -1.71, 34.6], [-1.78, -1.79, 32.4], [-2.18, 0.46, 32.4], [-2.11, 0.49, 30.31], [-1.75, -1.69, 30.18], [-3.53, -4.45, 41.07], [-5.79, -5.0, 41.28], [-3.99, -2.26, 38.96], [-3.53, -4.45, 39.03], [-3.54, -4.45, 36.8], [-1.28, -3.9, 36.8], [-3.96, -2.25, 34.58], [-3.55, -4.46, 34.6], [-3.53, -4.43, 32.41], [-4.01, -2.26, 32.37], [-3.89, -2.18, 30.22], [-3.54, -4.48, 30.16], [-5.34, -7.18, 41.07], [-4.89, 2.11, 41.28], [-5.79, -5.0, 38.96], [-5.34, -7.18, 39.03], [-5.34, -7.18, 36.8], [-3.08, -6.63, 36.8], [-5.8, -5.0, 34.57], [-5.33, -7.18, 34.62], [-5.48, -7.17, 32.44], [-5.77, -4.98, 32.36], [-5.74, -5.05, 30.25], [-5.34, -7.15, 30.22], [-7.15, 1.56, 41.07], [-1.27, -3.9, 41.28], [-7.6, 3.75, 38.96], [-7.15, 1.56, 39.03], [-7.15, 1.56, 36.8], [-4.89, 2.11, 36.8], [-7.61, 3.76, 34.57], [-7.15, 1.57, 34.57], [-7.07, 1.58, 32.38], [-7.62, 3.75, 32.36], [-7.64, 3.8, 30.3], [-7.07, 1.61, 29.86], [-8.95, -1.17, 41.07], [-3.08, -6.64, 41.28], [-1.27, -3.9, 38.96], [-8.96, -1.17, 39.03], [-8.96, -1.17, 36.8], [-6.7, -0.62, 36.8], [-1.29, -3.91, 34.58], [-8.95, -1.17, 34.6], [-8.89, -1.13, 32.4], [-1.26, -3.91, 32.39], [-1.42, -3.99, 30.24], [-8.96, -1.15, 30.13], [-2.63, -8.82, 41.07], [-2.18, 0.47, 41.28], [-3.08, -6.64, 38.96], [-2.63, -8.82, 39.03], [-2.63, -8.82, 36.8], [-8.51, -3.36, 36.8], [-3.03, -6.64, 34.58], [-2.64, -8.83, 34.62], [-2.5, -8.8, 32.45], [-3.1, -6.64, 32.38], [-3.16, -6.7, 30.3], [-2.65, -8.86, 30.3]], "largest_force_eV_per_A": 0.065}, "notes_on_the_results": {"known_limit": "Against measurements of liquid metals on crystals with a gap, this method's works of separation did worse than predicting no change. They are those of ideal, clean faces, and can be many times the measured ones, above all on diamond, SiC and nitrides. ", "warnings": ["Alone, the slab of FeP₂ has states deep in its gap, as a face that isn't fully reconstructed does. Its bare levels, the dipole and the work may therefore be far from a real surface's.", "The Fermi level has reached r²SCAN's own conduction band, whose carriers hold it back, so the barriers are less sure. The edges are read just behind the relaxed atoms."]}, "run_times": ["structure search with the learned potential PET-MAD and D3 (276 atoms): 612 s on 16 vCPUs (AMD EPYC).", "r²SCAN+rVV10 potentials and edges of a bulk crystal in our DFT code (6 atoms): 7 s on 16 vCPUs (AMD EPYC).", "HSE06 band edges of a bulk crystal in our DFT code (6 atoms): 6 s on 16 vCPUs (AMD EPYC).", "r²SCAN+rVV10 relaxation of a slab in our DFT code, 3 runs (108 to 276 atoms): 104 to 2,530 s each on 16 vCPUs (AMD EPYC, Intel Xeon).", "r²SCAN+rVV10 single point of a slab in our DFT code (276 atoms): 629 s on 60 vCPUs (AMD EPYC).", "r²SCAN+rVV10 single point of a slab in our DFT code, 2 runs (108 to 168 atoms): 54 to 358 s each on 16 vCPUs (AMD EPYC, Intel Xeon)."]}